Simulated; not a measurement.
{"property": "local vibrational modes of a defect", "host": "4H-SiC", "formula": "SiC", "defect": "P on a site of Si paired with a vacancy of Si", "symbol": "P_Si–v_Si", "charge": "-2", "space_group_of_the_host": "P6_3mc", "series": ["Local modes of P on a site of Si paired with another defect, in 4H-SiC", "Local modes of P_Si–v_Si in 4H-SiC, by charge", "Local modes of P_Si–v_Si(-2) across hosts"], "method": "Every value is calculated by DFT, and not measured, in the plane-wave PAW program VASP 6.6.1, and is in the meta-GGA r²SCAN unless it's under another method's name. The cell has 96 sites, on the lattice of r²SCAN in our DFT code, with one mean-value k-point, a cutoff of 500 eV and the PAW files C_GW_new, P_GW and Si. Its charge has a uniform background, and its forces no correction for that. Each run began with a rough one in PBEsol, from neutral atoms, whose mismatch in charge can set off a BRMIX warning there. The form and spin that it starts from were the lowest at this charge in HSE06, in a search of many sites, shapes and spins in our DFT code, on an earlier build, in which this charge is stable for some Fermi levels. That leaves out states whose carrier spreads into the host's bands. Such a search misses a lower form in about 4% of cases. r²SCAN relaxed that start, and moved the light atom (P#1) by ±0.02 Å along three axes. The other force constants began as the perfect supercell's in r²SCAN, with guessed springs for new bonds. Those that a local mode needs were then calculated, by further moves along it, until at least 95% of it lay along calculated moves. That analysis is by our own code. To compare methods, the screened hybrid HSE06 and the GGAs PBEsol and RPBE were each set to relax the defect in that cell, and to move it there along the highest of those modes, up to three (only the highest of a degenerate set), allowing for a small change in their shape. All keep that one lattice. Each method's own would change its values. There is no dispersion term, spin–orbit coupling, temperature or zero-point expansion of the lattice.", "lab_check": "For modes of heavier atoms, r²SCAN passed a check against 45 measured lines in semiconductors, with none in an oxide. It found no mode for one. Its harmonic values of the rest were 2.0% off on average and 9% at worst, and its changes between defects in one host were 8% off, with the right sign in 269 of the 270 that were over 3%. HSE06 was about 2% off, and PBEsol and RPBE 3 to 4% too low. Over both H and heavier atoms, 45 isotope shifts were 4.6% off. Most of the measured lines were read in abstracts, reviews and tables, and no mode in a gap of the host's bands was among them.", "known_error": "In 95 defects in oxides, nitrides and other crystals with wide gaps, a cell of about twice this size changed local modes by 0.5% on average and 2.6% at most, but for one that relaxed otherwise. A 2×2×2 k-mesh changed those of about 120 defects by 0.2% on average and 3% at most. Harder PAW files at 950 eV changed 115 defects' modes by 0.5% on average and 7% at most. Moving every atom changed three defects' by at most 0.2%. A mode near a band's edge can count as local in one cell and not in another, and one can be missed if it's weakly localised, above all in a gap, or if it lies mostly on a displaced neighbour. Under 1,000 cm⁻¹ HSE06's values, which come from its forces, are now and then rough. ", "definitions": "A local mode here lies outside the perfect crystal's phonon bands (over 1% above their top, or in a gap and 2.5% clear of them), and has at least 30% of its kinetic energy on the light atoms and their neighbours. The defect's other atoms may have modes of their own, which are given apart, and only where they were calculated and lie over 2% above the bands. The point group is that of the atoms within about 3 Å of the defect, to 0.05 Å. Modes that it makes degenerate are given as one, at their mean, since the cell's shape and its k-points can split them, and can lower the point group too. Wavenumbers are harmonic unless they're called anharmonic, and are for each element's commonest isotope. Whether a mode shows in infrared absorption or Raman scattering isn't calculated. A light atom's force constants and own wavenumbers are with every other atom held, along its three principal axes, and aren't lines of a spectrum. Its quartiles are those of the wavenumbers among which its kinetic energy along that axis is shared once all atoms move. Inside the host's bands these are rough, since they rest mostly on the perfect crystal's force constants, and are no sharp lines. A small v is a vacancy.", "notes": ["PBEsol has no values, as by our test it relaxed to another structure, or put the unpaired electrons elsewhere.", "RPBE has no values, as by our test it relaxed to another structure, or put the unpaired electrons elsewhere."], "structure_in_r²SCAN": {"shape": "One P lies on a 4-fold site of Si, with 4 C at 1.69 to 1.86 Å. A 4-fold site of Si is empty, 3.06 Å from the P.", "point_group": "C1, but within 0.15 Å of Cs", "atoms_Å": {"P#1": "0.000 0.000 0.000", "C#2": "0.153 0.091 1.685", "C#3": "-0.033 1.710 -0.682", "C#4": "1.469 -0.889 -0.685", "C#5": "-1.500 -0.879 -0.668", "C#6": "-3.267 0.070 1.784"}, "largest_force_left_eV/Å": 0.008}, "electrons_in_r²SCAN": {"net_spin_μB": 1, "moments_in_the_atoms'_spheres_μB": {"C#6": 0.4}, "least_gap_within_one_spin_at_the_k_point_eV": 0.42, "energies_of_other_net_spins_above_it_unrelaxed_eV": {"3 μB": 1.67}}, "top_of_the_host's_phonon_bands_in_r²SCAN": "956 cm⁻¹, from the force constants of a perfect cell of 160 sites. Those lack the long-range field of the longest longitudinal optical waves, which may lie higher, or in a gap. Without that field a gap among the optical bands can also close, and a mode in it then isn't listed.", "local_modes": [{"r²SCAN_wavenumber_cm⁻¹": 1033, "degeneracy": 1, "lies": "8% above the host's phonon bands", "motion": "It mainly stretches C#2–P#1.", "shares_of_its_kinetic_energy": {"C#2": 0.72, "P#1": 0.12}, "moves_for_a_longest_of_1": {"P#1": "-0.03 -0.02 -0.25", "C#2": "0.25 0.19 0.95"}, "changes_of_bonds_with_those_moves": {"P#1–C#2": 1.23, "P#1–C#5": -0.1}, "isotopes_in_r²SCAN": [{"change": "¹³C in place of ¹²C at C#2", "wavenumber_cm⁻¹": 1006, "shift_cm⁻¹": -26.9}], "by_method_cm⁻¹": {"r²SCAN": 1033, "HSE06": 1043}, "methods'_range_as_%_of_their_mean": 1.0}, {"r²SCAN_wavenumber_cm⁻¹": 720, "degeneracy": 1, "lies": "in the gap between the host's phonon bands, from 627 to 740 cm⁻¹", "motion": "It's mostly a motion of other atoms, with under a tenth of its kinetic energy on P#1.", "shares_of_its_kinetic_energy": {"C#5": 0.39, "C#4": 0.21, "C#3": 0.11, "P#1": 0.03}, "moves_for_a_longest_of_1": {"P#1": "0.18 -0.01 0.02", "C#3": "0.54 -0.01 0.00", "C#4": "-0.70 -0.25 0.03", "C#5": "-0.91 0.36 -0.17"}, "changes_of_bonds_with_those_moves": {"P#1–C#4": -0.58, "P#1–C#5": 0.77}, "by_method_cm⁻¹": {"r²SCAN": 720, "HSE06": 733}, "methods'_range_as_%_of_their_mean": 1.8}, {"r²SCAN_wavenumber_cm⁻¹": 701, "degeneracy": 1, "lies": "in the gap between the host's phonon bands, from 627 to 740 cm⁻¹", "motion": "It's mostly a motion of other atoms, with under a tenth of its kinetic energy on P#1.", "shares_of_its_kinetic_energy": {"C#5": 0.57, "C#3": 0.07, "P#1": 0.06}, "moves_for_a_longest_of_1": {"P#1": "0.13 0.15 0.01", "C#2": "-0.06 0.01 0.02", "C#3": "-0.29 -0.19 -0.06", "C#4": "0.00 0.17 -0.01", "C#5": "-0.41 -0.91 -0.02"}, "changes_of_bonds_with_those_moves": {"P#1–C#3": -0.28, "P#1–C#4": -0.1, "P#1–C#5": 0.94}, "isotopes_in_r²SCAN": [{"change": "¹³C in place of ¹²C at C#5", "wavenumber_cm⁻¹": 683, "shift_cm⁻¹": -17.5}], "by_method_cm⁻¹": {"r²SCAN": 701, "HSE06": 711}, "methods'_range_as_%_of_their_mean": 1.4}], "modes_above_the_bands_on_the_defect's_other_atoms": [{"r²SCAN_wavenumber_cm⁻¹": 1000, "atom_with_the_largest_share": "C (48%), 3.7 Å from the nearest light atom, with Si at 1.78 Å, Si at 1.78 Å and Si at 1.79 Å"}, {"r²SCAN_wavenumber_cm⁻¹": 986, "atom_with_the_largest_share": "C (47%), 3.7 Å from the nearest light atom, with Si at 1.78 Å, Si at 1.78 Å and Si at 1.79 Å"}], "light_atoms_in_r²SCAN": [{"atom": "P#1", "neighbours_Å": {"C#2": 1.694, "C#3": 1.841, "C#4": 1.849, "C#5": 1.862}, "principal_axes": [{"axis": "0.11 0.07 0.99", "force_constant_eV/Å²": 39.6, "own_wavenumber_cm⁻¹": 589, "quartiles_cm⁻¹": [320, 460, 640]}, {"axis": "-0.45 0.89 -0.01", "force_constant_eV/Å²": 28.7, "own_wavenumber_cm⁻¹": 502, "quartiles_cm⁻¹": [370, 430, 570]}, {"axis": "0.89 0.44 -0.13", "force_constant_eV/Å²": 25.0, "own_wavenumber_cm⁻¹": 468, "quartiles_cm⁻¹": [320, 410, 550]}]}], "bonds_by_method_Å": {"P#1–C#2": {"r²SCAN": 1.694, "HSE06": 1.694}}, "host_crystal": {"primitive_cell_Å": ["3.0779 0.0000 0.0000", "-1.5390 2.6655 0.0000", "0.0000 0.0000 10.0772"], "supercell_matrices": {"96 sites": [[4, 2, 0], [-2, 2, 0], [1, 2, 1]]}}, "run_times": ["r²SCAN relaxation, force constants and local modes, in VASP, in the small cell (95 atoms): 8,297 s on 16 vCPUs (AMD EPYC).", "HSE06 relaxation and displacements, in VASP, in the small cell (95 atoms): 2,157 s on 32 vCPUs (AMD EPYC).", "PBEsol relaxation and displacements, in VASP, in the small cell (95 atoms): 721 s on 16 vCPUs (Intel Xeon).", "RPBE relaxation and displacements, in VASP, in the small cell (95 atoms): 621 s on 16 vCPUs (Intel Xeon).", "r²SCAN single point at another spin, in VASP, in the small cell (95 atoms): 174 s on 16 vCPUs (Intel Xeon)."]}